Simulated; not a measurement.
{"formula": "Mg2Ir3Sn", "space_group": "P-3m1", "property": "plasma frequency and Fermi velocity", "method": {"name": "r²SCAN", "program": "The DFT code and BoltzTraP2 26.3.1", "known_error": "In our tests on 28 metals, its plasma frequencies missed the measured ones by 13% in the median and were mostly too high, most of all in the magnets Fe and FeSn, at 1.7 and 2.6 times the measured."}, "notes": ["BoltzTraP2 interpolated the bands from 231 irreducible k-points. The sums over the Fermi surface are at 300 K, without spin–orbit coupling. The plasma frequency is Drude's, unscreened. All electrons are taken to have one mean free path λ, which isn't calculated. Correlations that make electrons heavier are left out."], "caution": "The crystal's structure or ground state is in some doubt; see the notes after the results.", "structure": {"cell": {"a": 4.43, "c": 5.412}, "sites": [["Mg", "2d", "1/3", "2/3", 0.1554], ["Ir", "1a", 0, 0, 0], ["Ir", "2d", "1/3", "2/3", 0.6634], ["Sn", "1b", 0, 0, 0.5]], "relaxed_in": "r²SCAN", "starting_structure": "a guess, made by putting other elements into another crystal's structure, and relaxing or resizing it with learned potentials"}, "values": {"plasma_frequency_eV": 5.8, "rms_fermi_velocity_1e5_m_per_s": 10.2, "resistivity_times_mean_free_path_1e-16_ohm_m2": 15.3, "lowest_plasma_frequency_eV": 5.45, "highest_plasma_frequency_eV": 5.96, "resistivity_times_mean_free_path_along_best_axis_1e-16_ohm_m2": 14.4, "resistivity_times_mean_free_path_along_worst_axis_1e-16_ohm_m2": 17.7}, "ground_state": {"method": "r²SCAN", "program": "dft", "energy_above_hull_meV_per_atom": 0, "magnetic_order": "none"}, "notes_on_the_results": {"notes": ["The plasma frequency is 5.96 eV in the ab plane and 5.45 along c, with a root mean square of 5.80. On their own k-mesh, these sums have 0.19 states per eV and atom at the Fermi level.", "The resistivity times λ is 14.4 × 10⁻¹⁶ Ω m² in the ab plane and 17.7 along c, with a harmonic mean of 15.3.", "The remaining notes are on the crystal's structure and ground state.", "Learned potentials relaxed some other structures of this formula and put them higher, and DFT didn't calculate them, so one may still be lower."]}, "run_times": {"this_property": ["r²SCAN single point with band energies, 3 runs (6 atoms, 486 k-points): from 10 s (bands at 101 k-points) to 20 s (bands at 320 k-points) on 4 vCPUs (AMD EPYC), summing to 41 s.", "BoltzTraP2, band interpolation and Boltzmann transport, 2 runs (6 atoms, 3 bands): 8 s (101 irreducible k-points) and 9 s (231 irreducible k-points) on 4 vCPUs (AMD EPYC).", "Together these used 3.9 vCPU-minutes."]}}